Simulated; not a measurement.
{"material": "I4₁md NbP(101) on I-42d CuPN₂(110)", "family": "metals on semiconductors and insulators", "design": {"substrate": "CuPN2", "film": "NbP", "fit": 1}, "method": "One abrupt interface between two stoichiometric slabs in vacuum, at 0 K, with the film strained to the substrate. Indices are on the axes of each space group's standard setting. Each crystal was relaxed beforehand in r²SCAN+rVV10 in VASP. The learned potential PET-MAD ranked its faces and endings, and with D3 chose the arrangement, and but for magnetic metals and some other magnets set the film's thinning and inner displacements and each slab's far face, which DFT holds as they are. r²SCAN+rVV10 in our DFT code (PAW, 480 eV, dipole correction) relaxed up to 6 Å on each side of the interface, and the same atoms of each slab alone, for up to three pairs of endings. The values are those of the pair with the highest work of separation less the cost of its two cuts, which is the potential's less what the bare slabs gain in DFT. Band edges are those of the unstrained bulk crystals in HSE06, plus any spin–orbit shift from r²SCAN in VASP, lined up by the atoms' potentials in each slab's middle, and followed to the interface along any field there.", "check_against_measurements": {"summary": "The barriers were compared with published measurements on 249 pairs, whatever face was measured and with a pair's two barriers related by its measured gap, and were 0.45 eV off for electrons and 0.53 for holes (root mean square), with the largest misses on wide gaps. Their differences between two substrates under one metal beat predicting none, though for electrons only narrowly without the gaps of over 5 eV, but those between two metals on one substrate didn't: they were 0.44 eV off against 0.38, though 70% of those measured at 0.2 eV or more had the right sign. The works were compared with those of 62 pairs, mostly from liquid drops on ceramics or glass and then raised by 28% (the median by which the solid metals' calculated surface energies exceed their liquids' measured surface tensions), and were 0.76 J/m² too high on average, most of all on nitrides, SiC and diamond, and their differences were worse than predicting none (1.04 against 0.54 J/m²). The dipole is unchecked. Where two metals' barriers were calculated to differ by 0.65 eV or more, the measured difference was typically a third of that, so a ranking of metals is the calculation's, and may not hold in real contacts. The 25 electron barriers that were calculated at 0.6 eV or less, with 1.5 eV or more for holes, were 0.5 eV too low on average. About a fifth of the library was added after this comparison: most of its magnets, ordered alloys and semimetals, every crystal of over 24 atoms, and those with Pr, Nd or a noble gas. Eleven electron barriers with those metals, seven of them Cr's, were then 0.77 eV off, or 0.43 without Cr on BN, which was 2.2 eV too low. Three more were stopped unfinished.", "properties": {"electron barrier": {"bar": "missed, with an error in a change of substrate of 0.63 eV, against a bar of 0.40 and 1.31 for predicting no change", "least_change_taken_as_resolved": "0.65 eV"}, "hole barrier": {"bar": "missed, with an error in a change of substrate of 0.80 eV, against a bar of 0.40 and 1.71 for predicting no change", "least_change_taken_as_resolved": "0.8 eV"}}, "failed": {"a barrier's change between two metals on one substrate": "an error of 0.44 eV, against a bar of 0.40 and 0.38 for predicting no change", "work of separation": "an error in a change of 1.04 J/m², against a bar of 0.45 and 0.54 for predicting no change"}}, "known_limit": "Against measurements of liquid metals on crystals with a gap, this method's works of separation did worse than predicting no change. They are those of ideal, clean faces, and can be many times the measured ones, above all on diamond, SiC and nitrides. Our DFT code often warns that a k-mesh, which is shifted off Γ, lacks the crystal's symmetry. For 107 bulk crystals with that warning, the HSE06 gaps were within 0.1 eV of VASP's. Its effect on the slabs is untested.", "warnings": ["Nothing tests how far the two crystals would react in time, or whether this interface could be grown. Other faces, endings or oxygen contents can give very different values."], "caution": "Some of these results are doubtful; see the notes after them.", "substrate": {"formula": "CuPN2", "space_group": "I-42d", "lattice_lengths_A": [4.45, 4.45, 7.667], "face": "(110)", "cells_in_the_ending": 1, "outer_planes_before_relaxing": "CuPN, N at 0.5 Å, CuPN at 1.8 Å, N at 2.1 Å", "on_the_relaxed_bare_face": "each element's outermost atom lies at a depth of 0.0 Å for N, 0.2 Å for Cu and 0.9 Å for P", "hse06_gap_eV": 3.29, "r2scan_rvv10_gap_without_spin_orbit_coupling_eV": 2.12, "spin_orbit_coupling_included": true, "bare_ionisation_energy_eV": 6.49, "bare_electron_affinity_eV": 3.21}, "film": {"formula": "NbP", "space_group": "I4_1md", "lattice_lengths_A": [3.334, 3.334, 11.399], "face": "(101)", "cells_in_the_ending": 1, "outer_planes_before_relaxing": "P, Nb at 0.5 Å, Nb at 1.3 Å, P at 2.4 Å", "on_the_relaxed_bare_face": "each element's outermost atom lies at a depth of 0.0 Å for P and 0.5 Å for Nb", "note": "The lattice lengths are the unstrained crystal's, and the bare levels the strained film's.", "bare_work_function_eV": 4.54}, "fit": "5 cells of NbP(101) on 4 of CuPN₂(110), with [15-1] along [1-11], in 96.5 Å² and 272 atoms; the film is strained by +0.9% and −3.4% in the plane and +1.2% along its normal", "values": {"electron_barrier_eV": 1.97, "hole_barrier_eV": 1.32, "work_of_separation_J_per_m2": 2.56, "shortest_distance_across_A": 2.1, "interface_dipole_eV": -0.64}, "standard_errors": {}, "definitions": {"electron_barrier_eV": "The substrate's conduction edge less the Fermi level.", "hole_barrier_eV": "The Fermi level less the substrate's valence edge.", "work_of_separation_J_per_m2": "The energy to part the interface into two relaxed slabs, with the film still strained.", "shortest_distance_across_A": "The shortest distance between an atom of the substrate and one of the film.", "interface_dipole_eV": "How far joining raises the film's levels against the substrate's, from where a common vacuum level puts them."}, "search": ["the learned potential PET-MAD, with D3's dispersion, relaxed 32 placings of 2 pairs of endings, and has a work of separation of 2.75 J/m² for this one", "CuPN₂ ends, before relaxing and in one cell of its face, in CuPN, N at 0.5 Å, CuPN at 1.8 Å, N at 2.1 Å", "NbP ends, before relaxing and in one cell of its face, in P, Nb at 0.5 Å, Nb at 1.3 Å, P at 2.4 Å"], "other_endings": ["in the same DFT with NbP ending in P, P at 0.8 Å, Nb at 1.3 Å, Nb at 2.1 Å, which ranks 1.15 J/m² behind: electron barrier 2.13 eV, hole barrier 1.16 eV, dipole +0.20 eV and work of separation 1.59 J/m², with a bare work function of 5.53 eV for NbP and P–N nearest across (its joined cell's furthest atom, of Cu, moved 1.62 Å; less sure, for charge in r²SCAN's own bands, a rearranged joined cell and the start of a reaction or of mixing)"], "bonding": "shortest distance across 2.10 Å (Nb–N, the film's atom first); contacts within 1.17 times their covalent radii and 0.7 Å of both atoms' shortest: Nb–N 10.4 per nm² at 2.10–2.73 Å, P–Cu 3.1 per nm² at 2.15–2.70 Å, P–P 2.1 per nm² at 2.16–2.19 Å, Nb–Cu 7.3 per nm² at 2.54–2.88 Å, Nb–P 1.0 per nm² at 2.71 Å", "structure": {"cell_A": [[-9.919, 0.0, 0.0], [-3.026, -9.729, 0.0], [0.0, 0.0, 44.8]], "symbols": "N Cu P N N Cu P N N Cu P N N Cu P N N Cu P N N Cu P N N Cu P N N Cu P N N Cu P N N Cu P N N Cu P N N Cu P N N Cu P N N Cu P N N Cu P N N Cu P N N Cu P N N Cu P N N Cu P N N Cu P N N Cu P N N Cu P N N Cu P N N Cu P N N Cu P N N Cu P N N Cu P N N Cu P N N Cu P N N Cu P N N Cu P N N Cu P N N Cu P N N Cu P N N Cu P N N Cu P N N Cu P N N Cu P N N Cu P N N Cu P N N Cu P N N Cu P N N Cu P N N Cu P N N Cu P N N Cu P N N Cu P N N Cu P N P Nb Nb P P Nb Nb P P Nb Nb P P Nb Nb P P Nb Nb P P Nb Nb P P Nb Nb P P Nb Nb P P Nb Nb P P Nb Nb P P Nb Nb P P Nb Nb P P Nb Nb P P Nb Nb P P Nb Nb P P Nb Nb P P Nb Nb P P Nb Nb P P Nb Nb P P Nb Nb P", "substrate_atoms": 192, "positions_from_the_learned_potential_A": [[-7.77, -1.62, 6.56], [-9.18, -2.79, 6.85], [-7.36, -0.41, 7.42], [-4.94, -4.52, 7.33], [-7.41, -4.36, 8.36], [-6.92, -2.36, 8.37], [-0.01, -0.01, 8.63], [-5.05, -1.62, 8.9], [-4.58, -4.05, 9.95], [-7.44, -0.02, 10.18], [-9.43, -2.43, 10.2], [-7.85, -2.04, 10.43], [-5.38, -2.02, 11.52], [-9.92, -0.0, 11.75], [-6.96, -2.43, 11.75], [-7.04, -4.05, 12.02], [-7.53, -1.62, 13.06], [-9.44, -2.43, 13.32], [-7.44, -0.0, 13.32], [-4.9, -4.46, 13.59], [-7.38, -4.46, 14.63], [-6.96, -2.43, 14.9], [-9.92, -0.0, 14.9], [-5.05, -1.62, 15.16], [-4.56, -4.05, 16.2], [-7.44, -0.0, 16.47], [-9.44, -2.43, 16.47], [-7.87, -2.03, 16.74], [-5.39, -2.03, 17.78], [-9.92, -0.0, 18.04], [-6.96, -2.43, 18.04], [-7.04, -4.05, 18.31], [-7.53, -1.62, 19.35], [-9.44, -2.44, 19.64], [-7.43, -0.0, 19.6], [-4.89, -4.45, 19.84], [-7.36, -4.44, 20.94], [-7.07, -2.46, 21.22], [-9.92, -0.01, 21.15], [-5.17, -1.63, 21.41], [-4.54, -4.08, 22.45], [-10.37, -9.62, 22.78], [-9.53, -2.39, 22.79], [-8.0, -1.9, 22.96], [-5.71, -2.52, 23.98], [-9.08, -4.88, 24.34], [-7.04, -1.55, 24.28], [-7.97, -1.69, 25.66], [-2.81, -1.62, 6.56], [-4.22, -2.79, 6.85], [-2.4, -0.41, 7.42], [-9.9, -4.52, 7.33], [-2.45, -4.36, 8.36], [-1.96, -2.36, 8.37], [-4.97, -0.01, 8.63], [-10.01, -1.62, 8.9], [-9.54, -4.05, 9.95], [-2.48, -0.02, 10.18], [-4.47, -2.43, 10.2], [-2.89, -2.04, 10.43], [-10.34, -2.02, 11.52], [-4.96, -0.0, 11.75], [-2.0, -2.43, 11.75], [-2.08, -4.05, 12.02], [-2.57, -1.62, 13.06], [-4.48, -2.43, 13.32], [-2.48, -0.0, 13.32], [-9.86, -4.46, 13.59], [-2.42, -4.46, 14.63], [-2.0, -2.43, 14.9], [-4.96, -0.0, 14.9], [-10.01, -1.62, 15.16], [-9.52, -4.05, 16.2], [-2.48, -0.0, 16.47], [-4.48, -2.43, 16.47], [-2.91, -2.03, 16.74], [-10.35, -2.03, 17.78], [-4.96, -0.0, 18.04], [-2.0, -2.43, 18.04], [-2.08, -4.05, 18.31], [-2.57, -1.62, 19.35], [-4.48, -2.43, 19.62], [-2.47, -0.01, 19.6], [-9.84, -4.46, 19.91], [-2.4, -4.43, 20.93], [-2.09, -2.44, 21.26], [-4.95, -0.03, 21.15], [-10.13, -1.62, 21.45], [-9.54, -4.05, 22.56], [-5.46, -9.69, 22.7], [-4.63, -2.5, 22.71], [-3.13, -1.82, 23.02], [-10.47, -1.95, 24.1], [-3.4, -5.56, 25.16], [-2.19, -2.31, 24.28], [-2.38, -3.86, 24.64], [-6.8, -6.48, 6.56], [-8.22, -7.65, 6.85], [-6.39, -5.27, 7.42], [-3.97, -9.39, 7.33], [-6.44, -9.23, 8.36], [-5.95, -7.23, 8.37], [-8.96, -4.87, 8.63], [-4.09, -6.49, 8.9], [-3.62, -8.92, 9.95], [-6.48, -4.88, 10.18], [-8.47, -7.29, 10.2], [-6.89, -6.9, 10.43], [-4.41, -6.89, 11.52], [-8.95, -4.86, 11.75], [-5.99, -7.3, 11.75], [-6.08, -8.91, 12.02], [-6.56, -6.48, 13.06], [-8.47, -7.3, 13.32], [-6.47, -4.86, 13.32], [-3.94, -9.33, 13.59], [-6.42, -9.33, 14.63], [-5.99, -7.3, 14.9], [-8.95, -4.86, 14.9], [-4.08, -6.48, 15.16], [-3.6, -8.91, 16.2], [-6.47, -4.86, 16.47], [-8.47, -7.3, 16.47], [-6.9, -6.89, 16.74], [-4.42, -6.89, 17.78], [-8.95, -4.86, 18.04], [-5.99, -7.3, 18.04], [-6.08, -8.91, 18.31], [-6.56, -6.48, 19.35], [-8.47, -7.27, 19.62], [-6.47, -4.85, 19.64], [-3.92, -9.32, 19.84], [-6.42, -9.34, 20.88], [-5.92, -7.27, 21.15], [-8.9, -4.86, 21.22], [-4.02, -6.47, 21.37], [-3.57, -8.87, 22.44], [-5.9, -4.43, 24.31], [-8.28, -7.35, 22.73], [-6.72, -7.08, 22.98], [-4.23, -6.9, 23.99], [-8.53, -9.58, 25.0], [-5.82, -6.62, 24.27], [-6.22, -7.36, 25.69], [-11.76, -6.48, 6.56], [-3.26, -7.65, 6.85], [-11.35, -5.27, 7.42], [-8.93, -9.39, 7.33], [-11.4, -9.23, 8.36], [-10.91, -7.23, 8.37], [-4.0, -4.87, 8.63], [-9.05, -6.49, 8.9], [-8.58, -8.92, 9.95], [-11.44, -4.88, 10.18], [-3.51, -7.29, 10.2], [-11.84, -6.9, 10.43], [-9.37, -6.89, 11.52], [-3.99, -4.86, 11.75], [-10.95, -7.3, 11.75], [-11.04, -8.91, 12.02], [-11.52, -6.48, 13.06], [-3.51, -7.3, 13.32], [-11.43, -4.86, 13.32], [-8.9, -9.33, 13.59], [-11.38, -9.33, 14.63], [-10.95, -7.3, 14.9], [-3.99, -4.86, 14.9], [-9.04, -6.48, 15.16], [-8.56, -8.91, 16.2], [-11.43, -4.86, 16.47], [-3.51, -7.3, 16.47], [-11.86, -6.89, 16.74], [-9.38, -6.89, 17.78], [-3.99, -4.86, 18.04], [-10.95, -7.3, 18.04], [-11.04, -8.91, 18.31], [-11.52, -6.48, 19.35], [-3.5, -7.29, 19.58], [-11.41, -4.85, 19.63], [-8.89, -9.31, 19.85], [-11.36, -9.33, 20.92], [-10.85, -7.29, 21.16], [-3.98, -4.83, 21.17], [-8.97, -6.49, 21.47], [-8.48, -8.95, 22.47], [-1.57, -4.73, 23.03], [-3.39, -7.23, 22.68], [-11.73, -6.76, 22.94], [-9.16, -7.0, 24.05], [-3.21, -9.63, 24.29], [-10.8, -7.35, 24.22], [-11.2, -8.88, 24.44], [-8.13, -4.5, 38.24], [-1.85, -2.35, 37.01], [-9.8, -5.05, 36.35], [-9.61, -2.57, 35.83], [-7.71, -5.17, 34.96], [-1.24, -3.18, 33.9], [-9.27, -5.79, 33.09], [-9.05, -3.33, 32.56], [-7.16, -5.94, 31.75], [-10.6, -3.94, 30.67], [-8.75, -6.56, 29.87], [-8.49, -4.09, 29.35], [-1.33, -2.78, 28.47], [-10.02, -4.7, 27.51], [-10.04, -1.56, 26.47], [-7.96, -4.77, 26.17], [-5.54, -2.55, 38.24], [-9.18, -0.41, 37.01], [-7.21, -3.1, 36.35], [-7.02, -0.62, 35.83], [-5.12, -3.22, 34.96], [-8.57, -1.24, 33.9], [-6.68, -3.85, 33.09], [-6.46, -1.39, 32.56], [-4.57, -4.0, 31.75], [-8.0, -2.0, 30.67], [-6.13, -4.62, 29.89], [-5.86, -2.15, 29.36], [-8.74, -0.86, 28.53], [-7.4, -2.72, 27.48], [-10.67, -9.39, 26.57], [-5.22, -3.05, 26.39], [-2.95, -0.61, 38.24], [-9.61, -8.19, 37.01], [-4.62, -1.16, 36.35], [-7.45, -8.41, 35.83], [-2.54, -1.27, 34.96], [-9.01, -9.02, 33.9], [-4.09, -1.9, 33.09], [-6.9, -9.17, 32.56], [-1.98, -2.05, 31.75], [-5.42, -0.04, 30.65], [-3.49, -2.66, 29.87], [-3.3, -0.21, 29.3], [-9.17, -8.65, 28.45], [-4.82, -0.85, 27.43], [-8.2, -7.29, 26.55], [-2.67, -1.09, 26.04], [-3.39, -8.39, 38.24], [-7.02, -6.24, 37.01], [-5.06, -8.94, 36.35], [-4.86, -6.46, 35.83], [-2.97, -9.06, 34.96], [-6.42, -7.07, 33.9], [-4.53, -9.68, 33.09], [-4.31, -7.22, 32.56], [-9.31, -0.1, 31.75], [-5.89, -7.85, 30.67], [-0.93, -0.74, 29.87], [-3.81, -8.03, 29.36], [-6.69, -6.73, 28.56], [-5.42, -8.54, 27.38], [-5.62, -5.46, 26.76], [-3.23, -8.84, 26.39], [-10.72, -6.44, 38.24], [-4.44, -4.3, 37.01], [-2.47, -7.0, 36.35], [-2.28, -4.52, 35.83], [-10.3, -7.11, 34.96], [-3.83, -5.13, 33.9], [-11.86, -7.74, 33.09], [-1.72, -5.28, 32.56], [-9.75, -7.89, 31.75], [-3.28, -5.9, 30.68], [-11.3, -8.51, 29.85], [-11.11, -6.04, 29.35], [-4.02, -4.75, 28.57], [-2.82, -6.68, 27.57], [-2.88, -3.55, 26.68], [-10.73, -6.73, 26.26]], "relaxed_positions_A": [[-7.77, -1.62, 6.56], [-9.18, -2.79, 6.85], [-7.36, -0.41, 7.42], [-4.94, -4.52, 7.33], [-7.41, -4.36, 8.36], [-6.92, -2.36, 8.37], [-0.01, -0.01, 8.63], [-5.05, -1.62, 8.9], [-4.58, -4.05, 9.95], [-7.44, -0.02, 10.18], [-9.43, -2.43, 10.2], [-7.85, -2.04, 10.43], [-5.38, -2.02, 11.52], [-9.92, 0.0, 11.75], [-6.96, -2.43, 11.75], [-7.04, -4.05, 12.02], [-7.53, -1.62, 13.06], [-9.44, -2.43, 13.32], [-7.44, 0.0, 13.32], [-4.9, -4.46, 13.59], [-7.38, -4.46, 14.63], [-6.96, -2.43, 14.9], [-9.92, 0.0, 14.9], [-5.05, -1.62, 15.16], [-4.56, -4.05, 16.2], [-7.44, 0.0, 16.47], [-9.44, -2.43, 16.47], [-7.87, -2.03, 16.74], [-5.39, -2.03, 17.78], [-9.92, 0.0, 18.04], [-6.96, -2.43, 18.04], [-7.04, -4.05, 18.31], [-7.53, -1.62, 19.35], [-9.43, -2.44, 19.64], [-7.43, -0.0, 19.6], [-4.9, -4.45, 19.87], [-7.38, -4.44, 20.94], [-7.07, -2.46, 21.24], [-9.92, -0.01, 21.16], [-5.16, -1.64, 21.44], [-4.55, -4.08, 22.49], [-10.4, -9.69, 22.72], [-9.53, -2.39, 22.82], [-7.99, -1.95, 23.04], [-5.68, -2.51, 24.02], [-9.06, -4.86, 24.31], [-7.03, -1.59, 24.35], [-7.95, -1.74, 25.73], [-2.81, -1.62, 6.56], [-4.22, -2.79, 6.85], [-2.4, -0.41, 7.42], [-9.9, -4.52, 7.33], [-2.45, -4.36, 8.36], [-1.96, -2.36, 8.37], [-4.97, -0.01, 8.63], [-10.01, -1.62, 8.9], [-9.54, -4.05, 9.95], [-2.48, -0.02, 10.18], [-4.47, -2.43, 10.2], [-2.89, -2.04, 10.43], [-10.34, -2.02, 11.52], [-4.96, 0.0, 11.75], [-2.0, -2.43, 11.75], [-2.08, -4.05, 12.02], [-2.57, -1.62, 13.06], [-4.48, -2.43, 13.32], [-2.48, 0.0, 13.32], [-9.86, -4.46, 13.59], [-2.42, -4.46, 14.63], [-2.0, -2.43, 14.9], [-4.96, 0.0, 14.9], [-10.01, -1.62, 15.16], [-9.52, -4.05, 16.2], [-2.48, 0.0, 16.47], [-4.48, -2.43, 16.47], [-2.91, -2.03, 16.74], [-10.35, -2.03, 17.78], [-4.96, 0.0, 18.04], [-2.0, -2.43, 18.04], [-2.08, -4.05, 18.31], [-2.57, -1.62, 19.35], [-4.47, -2.43, 19.62], [-2.48, -0.0, 19.6], [-9.85, -4.46, 19.92], [-2.41, -4.43, 20.94], [-2.07, -2.45, 21.25], [-4.95, -0.03, 21.17], [-10.1, -1.63, 21.47], [-9.56, -4.05, 22.56], [-5.42, -9.72, 22.67], [-4.63, -2.49, 22.74], [-3.12, -1.83, 23.02], [-10.48, -1.94, 24.13], [-3.4, -5.6, 25.23], [-2.2, -2.3, 24.31], [-2.36, -3.84, 24.72], [-6.8, -6.48, 6.56], [-8.22, -7.65, 6.85], [-6.39, -5.27, 7.42], [-3.97, -9.39, 7.33], [-6.44, -9.23, 8.36], [-5.95, -7.23, 8.37], [-8.96, -4.87, 8.63], [-4.09, -6.49, 8.9], [-3.62, -8.92, 9.95], [-6.48, -4.88, 10.18], [-8.47, -7.29, 10.2], [-6.89, -6.9, 10.43], [-4.41, -6.89, 11.52], [-8.95, -4.86, 11.75], [-5.99, -7.3, 11.75], [-6.08, -8.91, 12.02], [-6.56, -6.48, 13.06], [-8.47, -7.3, 13.32], [-6.47, -4.86, 13.32], [-3.94, -9.33, 13.59], [-6.42, -9.33, 14.63], [-5.99, -7.3, 14.9], [-8.95, -4.86, 14.9], [-4.08, -6.48, 15.16], [-3.6, -8.91, 16.2], [-6.47, -4.86, 16.47], [-8.47, -7.3, 16.47], [-6.9, -6.89, 16.74], [-4.42, -6.89, 17.78], [-8.95, -4.86, 18.04], [-5.99, -7.3, 18.04], [-6.08, -8.91, 18.31], [-6.56, -6.48, 19.35], [-8.47, -7.28, 19.62], [-6.48, -4.85, 19.64], [-3.93, -9.32, 19.86], [-6.41, -9.35, 20.9], [-5.95, -7.27, 21.16], [-8.92, -4.86, 21.22], [-4.02, -6.48, 21.4], [-3.56, -8.88, 22.46], [-5.77, -4.48, 24.25], [-8.3, -7.34, 22.75], [-6.73, -7.05, 23.0], [-4.23, -6.92, 24.01], [-8.63, -9.58, 24.89], [-5.82, -6.67, 24.31], [-6.24, -7.45, 25.7], [-11.76, -6.48, 6.56], [-3.26, -7.65, 6.85], [-11.35, -5.27, 7.42], [-8.93, -9.39, 7.33], [-11.4, -9.23, 8.36], [-10.91, -7.23, 8.37], [-4.0, -4.87, 8.63], [-9.05, -6.49, 8.9], [-8.58, -8.92, 9.95], [-11.44, -4.88, 10.18], [-3.51, -7.29, 10.2], [-11.84, -6.9, 10.43], [-9.37, -6.89, 11.52], [-3.99, -4.86, 11.75], [-10.95, -7.3, 11.75], [-11.04, -8.91, 12.02], [-11.52, -6.48, 13.06], [-3.51, -7.3, 13.32], [-11.43, -4.86, 13.32], [-8.9, -9.33, 13.59], [-11.38, -9.33, 14.63], [-10.95, -7.3, 14.9], [-3.99, -4.86, 14.9], [-9.04, -6.48, 15.16], [-8.56, -8.91, 16.2], [-11.43, -4.86, 16.47], [-3.51, -7.3, 16.47], [-11.86, -6.89, 16.74], [-9.38, -6.89, 17.78], [-3.99, -4.86, 18.04], [-10.95, -7.3, 18.04], [-11.04, -8.91, 18.31], [-11.52, -6.48, 19.35], [-3.51, -7.29, 19.58], [-11.43, -4.86, 19.64], [-8.89, -9.32, 19.87], [-11.36, -9.34, 20.92], [-10.88, -7.3, 21.16], [-3.99, -4.85, 21.19], [-8.98, -6.49, 21.49], [-8.48, -8.96, 22.51], [-1.57, -4.73, 23.1], [-3.4, -7.25, 22.7], [-11.73, -6.78, 22.99], [-9.17, -6.98, 24.08], [-3.21, -9.65, 24.32], [-10.79, -7.38, 24.25], [-11.11, -8.93, 24.47], [-8.15, -4.56, 38.29], [-1.87, -2.41, 37.06], [-9.82, -5.11, 36.4], [-9.62, -2.63, 35.88], [-7.73, -5.22, 35.02], [-1.26, -3.24, 33.96], [-9.29, -5.85, 33.15], [-9.07, -3.39, 32.61], [-7.18, -6.0, 31.81], [-10.63, -4.0, 30.72], [-8.76, -6.62, 29.92], [-8.51, -4.15, 29.41], [-1.36, -2.82, 28.51], [-10.06, -4.77, 27.56], [-10.06, -1.55, 26.52], [-8.04, -4.83, 26.21], [-5.56, -2.61, 38.29], [-9.2, -0.47, 37.06], [-7.23, -3.16, 36.4], [-7.04, -0.68, 35.88], [-5.14, -3.28, 35.02], [-8.59, -1.3, 33.96], [-6.7, -3.9, 33.15], [-6.48, -1.45, 32.61], [-4.59, -4.05, 31.81], [-8.03, -2.06, 30.72], [-6.16, -4.68, 29.93], [-5.9, -2.2, 29.41], [-8.75, -0.9, 28.58], [-7.46, -2.79, 27.54], [-10.68, -9.42, 26.61], [-5.26, -3.1, 26.52], [-2.97, -0.66, 38.29], [-9.63, -8.25, 37.06], [-4.64, -1.22, 36.4], [-7.47, -8.47, 35.88], [-2.55, -1.33, 35.02], [-9.03, -9.08, 33.96], [-4.11, -1.96, 33.15], [-6.92, -9.23, 32.61], [-2.0, -2.11, 31.81], [-5.43, -0.1, 30.7], [-3.51, -2.72, 29.91], [-3.32, -0.26, 29.33], [-9.19, -8.71, 28.5], [-4.86, -0.89, 27.46], [-8.18, -7.35, 26.6], [-2.68, -1.13, 26.1], [-3.41, -8.45, 38.29], [-7.04, -6.3, 37.06], [-5.08, -9.0, 36.4], [-4.88, -6.52, 35.88], [-2.99, -9.12, 35.02], [-6.44, -7.13, 33.96], [-4.55, -9.74, 33.15], [-4.33, -7.28, 32.61], [-9.33, -0.16, 31.81], [-5.91, -7.91, 30.73], [-0.95, -0.79, 29.92], [-3.82, -8.08, 29.4], [-6.7, -6.77, 28.59], [-5.42, -8.59, 27.42], [-5.66, -5.51, 26.75], [-3.26, -8.84, 26.37], [-10.74, -6.5, 38.29], [-4.46, -4.36, 37.06], [-2.49, -7.06, 36.4], [-2.29, -4.57, 35.88], [-10.32, -7.17, 35.02], [-3.85, -5.19, 33.96], [-11.88, -7.8, 33.15], [-1.74, -5.34, 32.61], [-9.76, -7.95, 31.81], [-3.31, -5.97, 30.73], [-11.31, -8.57, 29.91], [-11.12, -6.1, 29.4], [-4.06, -4.82, 28.61], [-2.83, -6.72, 27.62], [-2.91, -3.61, 26.74], [-10.72, -6.8, 26.32]], "largest_force_eV_per_A": 0.07}, "notes_on_the_results": {"warnings": ["The joined cell has rearranged, moving an atom of N in CuPN₂ by 2.7 Å, and another search could end elsewhere.", "The crystals have begun to react or mix, and the values include that. These atoms have lost at least half of their shortest bonds to their own crystal, and are bonded to the other: 1 Cu of CuPN₂ (from N to P)."]}, "run_times": ["structure search with the learned potential PET-MAD and D3 (272 atoms): 673 s on 16 vCPUs (Intel Xeon).", "r²SCAN+rVV10 potentials and edges of a bulk crystal in our DFT code (8 atoms): 6 s on 16 vCPUs (AMD EPYC).", "HSE06 band edges of a bulk crystal in our DFT code (8 atoms): 8 s on 16 vCPUs (AMD EPYC).", "r²SCAN+rVV10 relaxation of a slab in our DFT code, 5 runs (80 to 272 atoms): 107 to 1,311 s each on 16 vCPUs (Intel Xeon).", "r²SCAN+rVV10 single point of a slab in our DFT code, 2 runs (272 atoms): 529 to 616 s each on 60 vCPUs (Intel Xeon).", "r²SCAN+rVV10 single point of a slab in our DFT code, 3 runs (80 to 192 atoms): 125 to 387 s each on 16 vCPUs (AMD EPYC, Intel Xeon)."]}